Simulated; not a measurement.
{"series": "On AgCl(100), one Ag atom takes 1 of a neutral base", "what_changes": "the ligand", "about": "These values are gathered from the members' own records, and the series may have further members that aren't given here. A pair of members is compared in the methods that have both. The methods disagree on it if two put it in opposite orders, each by more than any stated margin, and it's otherwise too close to tell if one is within that margin. Signs are counted likewise. A percentage is null where the mean size is within the margin. Agreement between methods doesn't show that they're right.", "quantities": [{"quantity": "the energy to take up the last ligand, in eV", "methods_and_checks": ["A model of a step in thermal atomic layer etching. Materials and reagents are varied systematically, so this pair needn't be a known or workable etch. Each value is the energy of its equation's right side less the left, so a large positive one is a very unfavourable step. What isn't in square brackets is a gas. Each gas is the one written molecule, though some would condense or form dimers, as those of Al and Ga do strongly. Plane-wave PAW DFT, with no zero-point terms. Learned potentials proposed the structures, r²SCAN+rVV10 converged them, and any other method is a single point on those. RPBE has no dispersion term, so can put a state that dispersion binds, as it does a large adsorbed molecule, far too high. This sort of step hasn't been checked against measurements on surfaces. With two or more ligands on the atom, one search alone can miss a far lower form. "], "members": [{"member": "CO", "note": "[surface] + CO → [Ag with 1 CO]. As it relaxed in r²SCAN+rVV10, the slab sheared. Every Ag now has another at about 3.1 Å, against 3.9 in the crystal, so this may not be the real face. Its own record lists a doubt.", "r²SCAN+rVV10": -0.45, "HSE06-D3(BJ)": -0.42, "rev-vdW-DF2": -0.38, "RPBE": -0.07, "ωB97M-V": -0.3}, {"member": "DME", "note": "[surface] + DME → [Ag with 1 DME]. DME is 1,2-dimethoxyethane. As it relaxed in r²SCAN+rVV10, the slab sheared. Every Ag now has another at about 3.1 Å, against 3.9 in the crystal, so this may not be the real face. Its own record lists a doubt.", "r²SCAN+rVV10": -0.84, "HSE06-D3(BJ)": -0.75, "rev-vdW-DF2": -0.63, "RPBE": 0.41, "ωB97M-V": -0.81}, {"member": "NH₃", "note": "[surface] + NH₃ → [Ag with 1 NH₃]. As it relaxed in r²SCAN+rVV10, the slab sheared. Every Ag now has another at about 3.1 Å, against 3.9 in the crystal, so this may not be the real face. Its own record lists a doubt.", "r²SCAN+rVV10": -0.84, "HSE06-D3(BJ)": -0.65, "rev-vdW-DF2": -0.72, "RPBE": -0.11, "ωB97M-V": -0.71}, {"member": "PMe₃", "note": "[surface] + PMe₃ → [Ag with 1 PMe₃]. PMe₃ is trimethylphosphine. As it relaxed in r²SCAN+rVV10, the slab sheared. Every Ag now has another at about 3.1 Å, against 3.9 in the crystal, so this may not be the real face. Its own record lists a doubt.", "r²SCAN+rVV10": -1.47, "HSE06-D3(BJ)": -1.48, "rev-vdW-DF2": -1.32, "RPBE": -0.32, "ωB97M-V": -1.32}, {"member": "SMe₂", "note": "[surface] + SMe₂ → [Ag with 1 SMe₂]. SMe₂ is dimethyl sulfide. As it relaxed in r²SCAN+rVV10, the slab sheared. Every Ag now has another at about 3.1 Å, against 3.9 in the crystal, so this may not be the real face. Its own record lists a doubt.", "r²SCAN+rVV10": -0.94, "HSE06-D3(BJ)": -0.99, "rev-vdW-DF2": -0.84, "RPBE": -0.06, "ωB97M-V": -0.88}, {"member": "THF", "note": "[surface] + THF → [Ag with 1 THF]. THF is tetrahydrofuran. As it relaxed in r²SCAN+rVV10, the slab sheared. Every Ag now has another at about 3.1 Å, against 3.9 in the crystal, so this may not be the real face. Its own record lists a doubt.", "r²SCAN+rVV10": -0.71, "HSE06-D3(BJ)": -0.62, "rev-vdW-DF2": -0.55, "RPBE": 0.29, "ωB97M-V": -0.72}, {"member": "TMEDA", "note": "[surface] + TMEDA → [Ag with 1 TMEDA]. TMEDA is tetramethylethylenediamine. As it relaxed in r²SCAN+rVV10, the slab sheared. Every Ag now has another at about 3.1 Å, against 3.9 in the crystal, so this may not be the real face. Its own record lists a doubt.", "r²SCAN+rVV10": -1.38, "HSE06-D3(BJ)": -1.33, "rev-vdW-DF2": -1.18, "RPBE": 0.37, "ωB97M-V": -1.42}, {"member": "py", "note": "[surface] + pyridine → [Ag with 1 py]. py is pyridine. As it relaxed in r²SCAN+rVV10, the slab sheared. Every Ag now has another at about 3.1 Å, against 3.9 in the crystal, so this may not be the real face. Its own record lists a doubt.", "r²SCAN+rVV10": -0.92, "HSE06-D3(BJ)": -0.84, "rev-vdW-DF2": -0.78, "RPBE": 0.02, "ωB97M-V": -0.87}], "agreement": {"margin": 0.03, "all methods but RPBE": {"on_each_member's_sign": {"agree": 8, "disagree": 0}, "on_each_pair's_order": {"agree": 24, "disagree": 2, "too_close_to_tell": 2}}, "all methods": {"on_each_member's_sign": {"agree": 4, "disagree": 3, "too_close_to_tell": 1}, "on_each_pair's_order": {"agree": 12, "disagree": 13, "too_close_to_tell": 3}}, "HSE06-D3(BJ) against r²SCAN+rVV10": {"on_each_member's_sign": {"agree": 8, "disagree": 0}, "on_each_pair's_order": {"agree": 25, "disagree": 0, "too_close_to_tell": 3}, "mean_difference": 0.0587, "mean_absolute_difference_as_percent_of_the_mean_size": 7.8, "mean_absolute_difference_in_changes_between_members_as_percent_of_their_mean_size": 22.0}, "rev-vdW-DF2 against r²SCAN+rVV10": {"on_each_member's_sign": {"agree": 8, "disagree": 0}, "on_each_pair's_order": {"agree": 26, "disagree": 0, "too_close_to_tell": 2}, "mean_difference": 0.144, "mean_absolute_difference_as_percent_of_the_mean_size": 15.2, "mean_absolute_difference_in_changes_between_members_as_percent_of_their_mean_size": 14.8}, "ωB97M-V against r²SCAN+rVV10": {"on_each_member's_sign": {"agree": 8, "disagree": 0}, "on_each_pair's_order": {"agree": 24, "disagree": 1, "too_close_to_tell": 3}, "mean_difference": 0.065, "mean_absolute_difference_as_percent_of_the_mean_size": 8.2, "mean_absolute_difference_in_changes_between_members_as_percent_of_their_mean_size": 22.4}, "RPBE against r²SCAN+rVV10": {"on_each_member's_sign": {"agree": 4, "disagree": 3, "too_close_to_tell": 1}, "on_each_pair's_order": {"agree": 14, "disagree": 11, "too_close_to_tell": 3}, "mean_difference": 1.01, "mean_absolute_difference_as_percent_of_the_mean_size": 107.0, "mean_absolute_difference_in_changes_between_members_as_percent_of_their_mean_size": 120.1}}}, {"quantity": "the energy for the atom to leave with its ligands, in eV", "methods_and_checks": ["A model of a step in thermal atomic layer etching. Materials and reagents are varied systematically, so this pair needn't be a known or workable etch. Each value is the energy of its equation's right side less the left, so a large positive one is a very unfavourable step. What isn't in square brackets is a gas. Each gas is the one written molecule, though some would condense or form dimers, as those of Al and Ga do strongly. Plane-wave PAW DFT, with no zero-point terms. Learned potentials proposed the structures, r²SCAN+rVV10 converged them, and any other method is a single point on those. RPBE has no dispersion term, so can put a state that dispersion binds, as it does a large adsorbed molecule, far too high. This sort of step hasn't been checked against measurements on surfaces. With two or more ligands on the atom, one search alone can miss a far lower form. "], "members": [{"member": "CO", "note": "[Ag with 1 CO] → [vacancy] + AgCl(CO). As it relaxed in r²SCAN+rVV10, the slab sheared. Every Ag now has another at about 3.1 Å, against 3.9 in the crystal, so this may not be the real face. Its own record lists a doubt.", "r²SCAN+rVV10": 2.04, "HSE06-D3(BJ)": 2.12, "rev-vdW-DF2": 1.38, "RPBE": -0.1, "ωB97M-V": 2.46}, {"member": "DME", "note": "[Ag with 1 DME] → [vacancy] + AgCl(DME). As it relaxed in r²SCAN+rVV10, the slab sheared. Every Ag now has another at about 3.1 Å, against 3.9 in the crystal, so this may not be the real face. Its own record lists a doubt.", "r²SCAN+rVV10": 2.67, "HSE06-D3(BJ)": 2.63, "rev-vdW-DF2": 1.98, "RPBE": -0.04, "ωB97M-V": 2.87}, {"member": "NH₃", "note": "[Ag with 1 NH₃] → [vacancy] + AgCl(NH₃). As it relaxed in r²SCAN+rVV10, the slab sheared. Every Ag now has another at about 3.1 Å, against 3.9 in the crystal, so this may not be the real face. Its own record lists a doubt.", "r²SCAN+rVV10": 2.43, "HSE06-D3(BJ)": 2.2, "rev-vdW-DF2": 1.71, "RPBE": -0.04, "ωB97M-V": 2.55}, {"member": "PMe₃", "note": "[Ag with 1 PMe₃] → [vacancy] + AgCl(PMe₃). As it relaxed in r²SCAN+rVV10, the slab sheared. Every Ag now has another at about 3.1 Å, against 3.9 in the crystal, so this may not be the real face. Its own record lists a doubt.", "r²SCAN+rVV10": 2.4, "HSE06-D3(BJ)": 2.41, "rev-vdW-DF2": 1.75, "RPBE": -0.35, "ωB97M-V": 2.66}, {"member": "SMe₂", "note": "[Ag with 1 SMe₂] → [vacancy] + AgCl(SMe₂). As it relaxed in r²SCAN+rVV10, the slab sheared. Every Ag now has another at about 3.1 Å, against 3.9 in the crystal, so this may not be the real face. Its own record lists a doubt.", "r²SCAN+rVV10": 2.44, "HSE06-D3(BJ)": 2.49, "rev-vdW-DF2": 1.78, "RPBE": -0.09, "ωB97M-V": 2.73}, {"member": "THF", "note": "[Ag with 1 THF] → [vacancy] + AgCl(THF). As it relaxed in r²SCAN+rVV10, the slab sheared. Every Ag now has another at about 3.1 Å, against 3.9 in the crystal, so this may not be the real face. Its own record lists a doubt.", "r²SCAN+rVV10": 2.66, "HSE06-D3(BJ)": 2.58, "rev-vdW-DF2": 1.94, "RPBE": 0.01, "ωB97M-V": 2.91}, {"member": "TMEDA", "note": "[Ag with 1 TMEDA] → [vacancy] + AgCl(TMEDA). As it relaxed in r²SCAN+rVV10, the slab sheared. Every Ag now has another at about 3.1 Å, against 3.9 in the crystal, so this may not be the real face. Its own record lists a doubt.", "r²SCAN+rVV10": 2.68, "HSE06-D3(BJ)": 2.68, "rev-vdW-DF2": 1.99, "RPBE": -0.44, "ωB97M-V": 3.0}, {"member": "py", "note": "[Ag with 1 py] → [vacancy] + AgCl(py). As it relaxed in r²SCAN+rVV10, the slab sheared. Every Ag now has another at about 3.1 Å, against 3.9 in the crystal, so this may not be the real face. Its own record lists a doubt.", "r²SCAN+rVV10": 2.41, "HSE06-D3(BJ)": 2.34, "rev-vdW-DF2": 1.69, "RPBE": -0.18, "ωB97M-V": 2.68}], "agreement": {"margin": 0.03, "all methods but RPBE": {"on_each_member's_sign": {"agree": 8, "disagree": 0}, "on_each_pair's_order": {"agree": 19, "disagree": 1, "too_close_to_tell": 8}}, "all methods": {"on_each_member's_sign": {"agree": 0, "disagree": 7, "too_close_to_tell": 1}, "on_each_pair's_order": {"agree": 10, "disagree": 14, "too_close_to_tell": 4}}, "HSE06-D3(BJ) against r²SCAN+rVV10": {"on_each_member's_sign": {"agree": 8, "disagree": 0}, "on_each_pair's_order": {"agree": 20, "disagree": 0, "too_close_to_tell": 8}, "mean_difference": -0.035, "mean_absolute_difference_as_percent_of_the_mean_size": 2.8, "mean_absolute_difference_in_changes_between_members_as_percent_of_their_mean_size": 47.0}, "rev-vdW-DF2 against r²SCAN+rVV10": {"on_each_member's_sign": {"agree": 8, "disagree": 0}, "on_each_pair's_order": {"agree": 19, "disagree": 0, "too_close_to_tell": 9}, "mean_difference": -0.689, "mean_absolute_difference_as_percent_of_the_mean_size": 27.9, "mean_absolute_difference_in_changes_between_members_as_percent_of_their_mean_size": 14.7}, "ωB97M-V against r²SCAN+rVV10": {"on_each_member's_sign": {"agree": 8, "disagree": 0}, "on_each_pair's_order": {"agree": 20, "disagree": 0, "too_close_to_tell": 8}, "mean_difference": 0.266, "mean_absolute_difference_as_percent_of_the_mean_size": 10.8, "mean_absolute_difference_in_changes_between_members_as_percent_of_their_mean_size": 42.9}, "RPBE against r²SCAN+rVV10": {"on_each_member's_sign": {"agree": 0, "disagree": 7, "too_close_to_tell": 1}, "on_each_pair's_order": {"agree": 11, "disagree": 7, "too_close_to_tell": 10}, "mean_difference": -2.62, "mean_absolute_difference_as_percent_of_the_mean_size": 106.2, "mean_absolute_difference_in_changes_between_members_as_percent_of_their_mean_size": 134.4}}}, {"quantity": "the energy of the whole removal from this site, in eV", "methods_and_checks": ["A model of a step in thermal atomic layer etching. Materials and reagents are varied systematically, so this pair needn't be a known or workable etch. Each value is the energy of its equation's right side less the left, so a large positive one is a very unfavourable step. What isn't in square brackets is a gas. Each gas is the one written molecule, though some would condense or form dimers, as those of Al and Ga do strongly. Plane-wave PAW DFT, with no zero-point terms. Learned potentials proposed the structures, r²SCAN+rVV10 converged them, and any other method is a single point on those. RPBE has no dispersion term, so can put a state that dispersion binds, as it does a large adsorbed molecule, far too high. This sort of step hasn't been checked against measurements on surfaces. With two or more ligands on the atom, one search alone can miss a far lower form. "], "members": [{"member": "CO", "note": "[surface] + CO → [vacancy] + AgCl(CO). As it relaxed in r²SCAN+rVV10, the slab sheared. Every Ag now has another at about 3.1 Å, against 3.9 in the crystal, so this may not be the real face. Its own record lists a doubt.", "r²SCAN+rVV10": 1.59, "HSE06-D3(BJ)": 1.69, "rev-vdW-DF2": 0.99, "RPBE": -0.16, "ωB97M-V": 2.16}, {"member": "DME", "note": "[surface] + DME → [vacancy] + AgCl(DME). As it relaxed in r²SCAN+rVV10, the slab sheared. Every Ag now has another at about 3.1 Å, against 3.9 in the crystal, so this may not be the real face. Its own record lists a doubt.", "r²SCAN+rVV10": 1.83, "HSE06-D3(BJ)": 1.88, "rev-vdW-DF2": 1.35, "RPBE": 0.38, "ωB97M-V": 2.06}, {"member": "NH₃", "note": "[surface] + NH₃ → [vacancy] + AgCl(NH₃). As it relaxed in r²SCAN+rVV10, the slab sheared. Every Ag now has another at about 3.1 Å, against 3.9 in the crystal, so this may not be the real face. Its own record lists a doubt.", "r²SCAN+rVV10": 1.58, "HSE06-D3(BJ)": 1.55, "rev-vdW-DF2": 0.99, "RPBE": -0.15, "ωB97M-V": 1.84}, {"member": "PMe₃", "note": "[surface] + PMe₃ → [vacancy] + AgCl(PMe₃). As it relaxed in r²SCAN+rVV10, the slab sheared. Every Ag now has another at about 3.1 Å, against 3.9 in the crystal, so this may not be the real face. Its own record lists a doubt.", "r²SCAN+rVV10": 0.94, "HSE06-D3(BJ)": 0.94, "rev-vdW-DF2": 0.43, "RPBE": -0.66, "ωB97M-V": 1.34}, {"member": "SMe₂", "note": "[surface] + SMe₂ → [vacancy] + AgCl(SMe₂). As it relaxed in r²SCAN+rVV10, the slab sheared. Every Ag now has another at about 3.1 Å, against 3.9 in the crystal, so this may not be the real face. Its own record lists a doubt.", "r²SCAN+rVV10": 1.5, "HSE06-D3(BJ)": 1.5, "rev-vdW-DF2": 0.94, "RPBE": -0.15, "ωB97M-V": 1.85}, {"member": "THF", "note": "[surface] + THF → [vacancy] + AgCl(THF). As it relaxed in r²SCAN+rVV10, the slab sheared. Every Ag now has another at about 3.1 Å, against 3.9 in the crystal, so this may not be the real face. Its own record lists a doubt.", "r²SCAN+rVV10": 1.96, "HSE06-D3(BJ)": 1.96, "rev-vdW-DF2": 1.39, "RPBE": 0.3, "ωB97M-V": 2.19}, {"member": "TMEDA", "note": "[surface] + TMEDA → [vacancy] + AgCl(TMEDA). As it relaxed in r²SCAN+rVV10, the slab sheared. Every Ag now has another at about 3.1 Å, against 3.9 in the crystal, so this may not be the real face. Its own record lists a doubt.", "r²SCAN+rVV10": 1.3, "HSE06-D3(BJ)": 1.34, "rev-vdW-DF2": 0.81, "RPBE": -0.07, "ωB97M-V": 1.58}, {"member": "py", "note": "[surface] + pyridine → [vacancy] + AgCl(py). As it relaxed in r²SCAN+rVV10, the slab sheared. Every Ag now has another at about 3.1 Å, against 3.9 in the crystal, so this may not be the real face. Its own record lists a doubt.", "r²SCAN+rVV10": 1.5, "HSE06-D3(BJ)": 1.5, "rev-vdW-DF2": 0.91, "RPBE": -0.15, "ωB97M-V": 1.81}], "agreement": {"margin": 0.03, "all methods but RPBE": {"on_each_member's_sign": {"agree": 8, "disagree": 0}, "on_each_pair's_order": {"agree": 22, "disagree": 1, "too_close_to_tell": 5}}, "all methods": {"on_each_member's_sign": {"agree": 2, "disagree": 6}, "on_each_pair's_order": {"agree": 15, "disagree": 6, "too_close_to_tell": 7}}, "HSE06-D3(BJ) against r²SCAN+rVV10": {"on_each_member's_sign": {"agree": 8, "disagree": 0}, "on_each_pair's_order": {"agree": 26, "disagree": 0, "too_close_to_tell": 2}, "mean_difference": 0.02, "mean_absolute_difference_as_percent_of_the_mean_size": 1.8, "mean_absolute_difference_in_changes_between_members_as_percent_of_their_mean_size": 12.6}, "rev-vdW-DF2 against r²SCAN+rVV10": {"on_each_member's_sign": {"agree": 8, "disagree": 0}, "on_each_pair's_order": {"agree": 26, "disagree": 0, "too_close_to_tell": 2}, "mean_difference": -0.549, "mean_absolute_difference_as_percent_of_the_mean_size": 36.0, "mean_absolute_difference_in_changes_between_members_as_percent_of_their_mean_size": 15.7}, "ωB97M-V against r²SCAN+rVV10": {"on_each_member's_sign": {"agree": 8, "disagree": 0}, "on_each_pair's_order": {"agree": 22, "disagree": 1, "too_close_to_tell": 5}, "mean_difference": 0.329, "mean_absolute_difference_as_percent_of_the_mean_size": 21.6, "mean_absolute_difference_in_changes_between_members_as_percent_of_their_mean_size": 34.8}, "RPBE against r²SCAN+rVV10": {"on_each_member's_sign": {"agree": 2, "disagree": 6}, "on_each_pair's_order": {"agree": 17, "disagree": 5, "too_close_to_tell": 6}, "mean_difference": -1.61, "mean_absolute_difference_as_percent_of_the_mean_size": 105.4, "mean_absolute_difference_in_changes_between_members_as_percent_of_their_mean_size": 41.8}}}, {"quantity": "the energy of the whole removal from the bulk crystal, in eV", "methods_and_checks": ["A model of a step in thermal atomic layer etching. Materials and reagents are varied systematically, so this pair needn't be a known or workable etch. Each value is the energy of its equation's right side less the left, so a large positive one is a very unfavourable step. What isn't in square brackets is a gas. Each gas is the one written molecule, though some would condense or form dimers, as those of Al and Ga do strongly. Plane-wave PAW DFT, with no zero-point terms. Learned potentials proposed the structures, r²SCAN+rVV10 converged them, and any other method is a single point on those. RPBE has no dispersion term, so can put a state that dispersion binds, as it does a large adsorbed molecule, far too high. This sort of step hasn't been checked against measurements on surfaces. With two or more ligands on the atom, one search alone can miss a far lower form. "], "members": [{"member": "CO", "note": "[Ag's share of the crystal] + CO → AgCl(CO). Its own record lists a doubt.", "r²SCAN+rVV10": 1.04, "HSE06-D3(BJ)": 1.22, "rev-vdW-DF2": 0.66, "RPBE": -0.1, "ωB97M-V": 1.38}, {"member": "DME", "note": "[Ag's share of the crystal] + DME → AgCl(DME). Its own record lists a doubt.", "r²SCAN+rVV10": 1.28, "HSE06-D3(BJ)": 1.41, "rev-vdW-DF2": 1.01, "RPBE": 0.44, "ωB97M-V": 1.28}, {"member": "NH₃", "note": "[Ag's share of the crystal] + NH₃ → AgCl(NH₃). Its own record lists a doubt.", "r²SCAN+rVV10": 1.03, "HSE06-D3(BJ)": 1.08, "rev-vdW-DF2": 0.65, "RPBE": -0.08, "ωB97M-V": 1.06}, {"member": "PMe₃", "note": "[Ag's share of the crystal] + PMe₃ → AgCl(PMe₃). Its own record lists a doubt.", "r²SCAN+rVV10": 0.38, "HSE06-D3(BJ)": 0.47, "rev-vdW-DF2": 0.1, "RPBE": -0.6, "ωB97M-V": 0.56}, {"member": "SMe₂", "note": "[Ag's share of the crystal] + SMe₂ → AgCl(SMe₂). Its own record lists a doubt.", "r²SCAN+rVV10": 0.95, "HSE06-D3(BJ)": 1.03, "rev-vdW-DF2": 0.61, "RPBE": -0.08, "ωB97M-V": 1.07}, {"member": "THF", "note": "[Ag's share of the crystal] + THF → AgCl(THF). Its own record lists a doubt.", "r²SCAN+rVV10": 1.4, "HSE06-D3(BJ)": 1.48, "rev-vdW-DF2": 1.06, "RPBE": 0.37, "ωB97M-V": 1.41}, {"member": "TMEDA", "note": "[Ag's share of the crystal] + TMEDA → AgCl(TMEDA). Its own record lists a doubt.", "r²SCAN+rVV10": 0.74, "HSE06-D3(BJ)": 0.87, "rev-vdW-DF2": 0.47, "RPBE": 0.0, "ωB97M-V": 0.8}, {"member": "py", "note": "[Ag's share of the crystal] + pyridine → AgCl(py). Its own record lists a doubt.", "r²SCAN+rVV10": 0.94, "HSE06-D3(BJ)": 1.03, "rev-vdW-DF2": 0.58, "RPBE": -0.09, "ωB97M-V": 1.03}], "agreement": {"margin": 0.03, "all methods but RPBE": {"on_each_member's_sign": {"agree": 8, "disagree": 0}, "on_each_pair's_order": {"agree": 22, "disagree": 1, "too_close_to_tell": 5}}, "all methods": {"on_each_member's_sign": {"agree": 2, "disagree": 5, "too_close_to_tell": 1}, "on_each_pair's_order": {"agree": 15, "disagree": 6, "too_close_to_tell": 7}}, "HSE06-D3(BJ) against r²SCAN+rVV10": {"on_each_member's_sign": {"agree": 8, "disagree": 0}, "on_each_pair's_order": {"agree": 26, "disagree": 0, "too_close_to_tell": 2}, "mean_difference": 0.104, "mean_absolute_difference_as_percent_of_the_mean_size": 10.7, "mean_absolute_difference_in_changes_between_members_as_percent_of_their_mean_size": 12.8}, "rev-vdW-DF2 against r²SCAN+rVV10": {"on_each_member's_sign": {"agree": 8, "disagree": 0}, "on_each_pair's_order": {"agree": 26, "disagree": 0, "too_close_to_tell": 2}, "mean_difference": -0.328, "mean_absolute_difference_as_percent_of_the_mean_size": 33.8, "mean_absolute_difference_in_changes_between_members_as_percent_of_their_mean_size": 15.3}, "ωB97M-V against r²SCAN+rVV10": {"on_each_member's_sign": {"agree": 8, "disagree": 0}, "on_each_pair's_order": {"agree": 22, "disagree": 1, "too_close_to_tell": 5}, "mean_difference": 0.104, "mean_absolute_difference_as_percent_of_the_mean_size": 10.7, "mean_absolute_difference_in_changes_between_members_as_percent_of_their_mean_size": 34.5}, "RPBE against r²SCAN+rVV10": {"on_each_member's_sign": {"agree": 2, "disagree": 5, "too_close_to_tell": 1}, "on_each_pair's_order": {"agree": 17, "disagree": 5, "too_close_to_tell": 6}, "mean_difference": -0.988, "mean_absolute_difference_as_percent_of_the_mean_size": 101.8, "mean_absolute_difference_in_changes_between_members_as_percent_of_their_mean_size": 42.1}}}]}